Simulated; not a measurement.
{"material": "P6/mmm YSi₂(11-20) on Fm-3m HfO₂(111)", "family": "metals on semiconductors and insulators", "design": {"substrate": "HfO2 Fm-3m", "film": "YSi2 P6/mmm", "fit": 1}, "method": "One abrupt interface between two stoichiometric slabs in vacuum, at 0 K, with the film strained to the substrate. Indices are on the axes of each space group's standard setting. Each crystal was relaxed beforehand in r²SCAN+rVV10 in VASP. The learned potential PET-MAD ranked its faces and endings, and with D3 chose the arrangement, and but for magnetic metals and some other magnets set the film's thinning and inner displacements and each slab's far face, which DFT holds as they are. r²SCAN+rVV10 in our DFT code (PAW, 480 eV, dipole correction) relaxed up to 6 Å on each side of the interface, and the same atoms of each slab alone, for up to three pairs of endings. The values are those of the pair with the highest work of separation less the cost of its two cuts, which is the potential's less what the bare slabs gain in DFT. Band edges are those of the unstrained bulk crystals in HSE06, plus any spin–orbit shift from r²SCAN in VASP, lined up by the atoms' potentials in each slab's middle, and followed to the interface along any field there.", "check_against_measurements": {"summary": "The barriers were compared with published measurements on 249 pairs, whatever face was measured and with a pair's two barriers related by its measured gap, and were 0.45 eV off for electrons and 0.53 for holes (root mean square), with the largest misses on wide gaps. Their differences between two substrates under one metal beat predicting none, though for electrons only narrowly without the gaps of over 5 eV, but those between two metals on one substrate didn't: they were 0.44 eV off against 0.38, though 70% of those measured at 0.2 eV or more had the right sign. The works were compared with those of 62 pairs, mostly from liquid drops on ceramics or glass and then raised by 28% (the median by which the solid metals' calculated surface energies exceed their liquids' measured surface tensions), and were 0.76 J/m² too high on average, most of all on nitrides, SiC and diamond, and their differences were worse than predicting none (1.04 against 0.54 J/m²). The dipole is unchecked. Where two metals' barriers were calculated to differ by 0.65 eV or more, the measured difference was typically a third of that, so a ranking of metals is the calculation's, and may not hold in real contacts. The 25 electron barriers that were calculated at 0.6 eV or less, with 1.5 eV or more for holes, were 0.5 eV too low on average. About a fifth of the library was added after this comparison: most of its magnets, ordered alloys and semimetals, every crystal of over 24 atoms, and those with Pr, Nd or a noble gas. Eleven electron barriers with those metals, seven of them Cr's, were then 0.77 eV off, or 0.43 without Cr on BN, which was 2.2 eV too low. Three more were stopped unfinished.", "properties": {"electron barrier": {"bar": "missed, with an error in a change of substrate of 0.63 eV, against a bar of 0.40 and 1.31 for predicting no change", "least_change_taken_as_resolved": "0.65 eV"}, "hole barrier": {"bar": "missed, with an error in a change of substrate of 0.80 eV, against a bar of 0.40 and 1.71 for predicting no change", "least_change_taken_as_resolved": "0.8 eV"}}, "failed": {"a barrier's change between two metals on one substrate": "an error of 0.44 eV, against a bar of 0.40 and 0.38 for predicting no change", "work of separation": "an error in a change of 1.04 J/m², against a bar of 0.45 and 0.54 for predicting no change"}}, "warnings": ["Nothing tests whether the two crystals would react, or whether this interface could be grown. Other faces, endings or oxygen contents can give very different values."], "substrate": {"formula": "HfO2", "space_group": "Fm-3m", "lattice_lengths_A": [5.038, 5.038, 5.038], "face": "(111)", "cells_in_the_ending": 1, "outer_planes_before_relaxing": "O, Hf at 0.7 Å, O at 1.5 Å, O at 2.9 Å", "hse06_gap_eV": 5.43, "r2scan_rvv10_gap_without_spin_orbit_coupling_eV": 4.29, "spin_orbit_coupling_included": true, "bare_ionisation_energy_eV": 7.86, "bare_electron_affinity_eV": 2.43}, "film": {"formula": "YSi2", "space_group": "P6/mmm", "lattice_lengths_A": [4.067, 4.067, 3.975], "face": "(11-20)", "cells_in_the_ending": 1, "outer_planes_before_relaxing": "YSi₂, YSi₂ at 2.0 Å", "note": "The lattice lengths are the unstrained crystal's, and the bare levels the strained film's.", "bare_work_function_eV": 3.84}, "fit": "3 cells of YSi₂(11-20) on 8 of HfO₂(111), with [1-100] along [10-1], in 87.9 Å² and 222 atoms; the film is strained by +3.5% and +1.1% in the plane and −2.0% along its normal", "values": {"electron_barrier_eV": 1.29, "hole_barrier_eV": 4.14, "work_of_separation_J_per_m2": 0.83, "shortest_distance_across_A": 2.12, "interface_dipole_eV": 0.12}, "standard_errors": {}, "definitions": {"electron_barrier_eV": "The substrate's conduction edge less the Fermi level.", "hole_barrier_eV": "The Fermi level less the substrate's valence edge.", "work_of_separation_J_per_m2": "The energy to part the interface into two relaxed slabs, with the film still strained.", "shortest_distance_across_A": "The shortest distance between an atom of the substrate and one of the film.", "interface_dipole_eV": "How far joining raises the film's levels against the substrate's, from where a common vacuum level puts them."}, "search": ["the learned potential PET-MAD, with D3's dispersion, relaxed 32 placings, and has a work of separation of 1.13 J/m² for this one", "HfO₂ ends, before relaxing and in one cell of its face, in O, Hf at 0.7 Å, O at 1.5 Å, O at 2.9 Å", "YSi₂ ends, before relaxing and in one cell of its face, in YSi₂, YSi₂ at 2.0 Å"], "other_endings": [], "bonding": "shortest distance across 2.12 Å (Y–O, the film's atom first); contacts within 1.17 times their covalent radii and 0.7 Å of both atoms' shortest: Y–O 3.4 per nm² at 2.12–2.27 Å, Si–Hf 3.4 per nm² at 3.11–3.24 Å", "structure": {"cell_A": [[7.125, 0.0, 0.0], [0.0, 12.34, 0.0], [0.0, 0.0, 44.8]], "symbols": "O Hf O O Hf O O Hf O O Hf O O Hf O O Hf O O Hf O O Hf O O Hf O O Hf O O Hf O O Hf O O Hf O O Hf O O Hf O O Hf O O Hf O O Hf O O Hf O O Hf O O Hf O O Hf O O Hf O O Hf O O Hf O O Hf O O Hf O O Hf O O Hf O O Hf O O Hf O O Hf O O Hf O O Hf O O Hf O O Hf O O Hf O O Hf O O Hf O O Hf O O Hf O O Hf O O Hf O O Hf O O Hf O O Hf O O Hf O O Hf O O Hf O O Hf O O Hf O O Hf O O Hf O O Hf O O Hf O O Hf O Y Si Si Y Si Si Y Si Si Y Si Si Y Si Si Y Si Si Y Si Si Y Si Si Y Si Si Y Si Si Y Si Si Y Si Si Y Si Si Y Si Si Y Si Si Y Si Si Y Si Si Y Si Si", "substrate_atoms": 168, "positions_from_the_learned_potential_A": [[0.0, 2.06, 6.61], [7.12, 12.33, 7.41], [1.78, 1.03, 8.15], [0.0, 12.34, 9.55], [1.78, 1.03, 10.29], [7.12, 2.06, 11.02], [1.78, 1.03, 12.48], [0.0, 2.06, 13.21], [0.0, 0.0, 13.94], [0.0, 2.06, 15.39], [0.0, 0.0, 16.12], [1.78, 1.03, 16.85], [0.0, 0.0, 18.3], [1.78, 1.03, 19.03], [0.0, 2.06, 19.76], [1.79, 1.09, 21.26], [0.06, 2.03, 21.94], [0.02, 12.31, 22.6], [6.94, 2.06, 24.11], [0.06, 12.33, 24.78], [1.85, 1.05, 25.44], [3.56, 2.06, 6.61], [3.56, 12.33, 7.41], [5.34, 1.03, 8.15], [3.56, 12.34, 9.55], [5.34, 1.03, 10.29], [3.56, 2.06, 11.02], [5.34, 1.03, 12.48], [3.56, 2.06, 13.21], [3.56, 0.0, 13.94], [3.56, 2.06, 15.39], [3.56, 0.0, 16.12], [5.34, 1.03, 16.85], [3.56, 0.0, 18.3], [5.34, 1.03, 19.03], [3.56, 2.06, 19.76], [5.37, 1.15, 21.32], [3.61, 2.1, 21.96], [3.54, 12.3, 22.6], [4.08, 1.77, 24.25], [3.47, 12.24, 24.69], [6.17, 0.59, 26.35], [1.78, 5.14, 6.61], [1.78, 3.08, 7.41], [3.56, 4.11, 8.15], [1.78, 3.08, 9.55], [3.56, 4.11, 10.29], [1.78, 5.14, 11.02], [3.56, 4.11, 12.48], [1.78, 5.14, 13.21], [1.78, 3.09, 13.94], [1.78, 5.14, 15.39], [1.78, 3.09, 16.12], [3.56, 4.11, 16.85], [1.78, 3.09, 18.3], [3.56, 4.11, 19.03], [1.78, 5.14, 19.76], [3.49, 4.08, 21.18], [1.76, 5.13, 21.93], [1.9, 3.03, 22.91], [1.57, 5.2, 24.21], [1.62, 3.04, 24.98], [3.38, 4.0, 25.45], [0.0, 8.23, 6.61], [7.12, 6.16, 7.41], [1.78, 7.2, 8.15], [0.0, 6.17, 9.55], [1.78, 7.2, 10.29], [7.12, 8.23, 11.02], [1.78, 7.2, 12.48], [0.0, 8.23, 13.21], [0.0, 6.17, 13.94], [0.0, 8.23, 15.39], [0.0, 6.17, 16.12], [1.78, 7.2, 16.85], [0.0, 6.17, 18.3], [1.78, 7.2, 19.03], [0.0, 8.23, 19.76], [1.78, 7.17, 21.31], [0.0, 8.21, 21.89], [7.0, 6.13, 22.7], [7.08, 8.25, 23.99], [7.1, 6.42, 24.84], [1.79, 7.34, 25.59], [5.35, 5.14, 6.61], [5.34, 3.08, 7.41], [0.0, 4.11, 8.15], [5.34, 3.08, 9.55], [7.12, 4.11, 10.29], [5.34, 5.14, 11.02], [7.12, 4.11, 12.48], [5.34, 5.14, 13.21], [5.34, 3.09, 13.94], [5.34, 5.14, 15.39], [5.34, 3.09, 16.12], [7.12, 4.11, 16.85], [5.34, 3.09, 18.3], [0.0, 4.11, 19.03], [5.34, 5.14, 19.76], [0.04, 4.06, 21.27], [5.32, 5.18, 21.83], [5.22, 3.41, 22.83], [5.34, 5.39, 24.66], [5.3, 3.27, 24.89], [7.09, 3.9, 25.93], [3.56, 8.23, 6.61], [3.56, 6.16, 7.41], [5.34, 7.2, 8.15], [3.56, 6.17, 9.55], [5.34, 7.2, 10.29], [3.56, 8.23, 11.02], [5.34, 7.2, 12.48], [3.56, 8.23, 13.21], [3.56, 6.17, 13.94], [3.56, 8.23, 15.39], [3.56, 6.17, 16.12], [5.34, 7.2, 16.85], [3.56, 6.17, 18.3], [5.34, 7.2, 19.03], [3.56, 8.23, 19.76], [5.32, 7.25, 21.25], [3.59, 8.27, 21.95], [3.56, 6.01, 22.75], [3.84, 8.03, 24.2], [3.34, 6.09, 24.84], [5.98, 7.73, 26.14], [1.78, 11.31, 6.61], [1.78, 9.25, 7.41], [3.56, 10.28, 8.15], [1.78, 9.25, 9.55], [3.56, 10.28, 10.29], [1.78, 11.31, 11.02], [3.56, 10.28, 12.48], [1.78, 11.31, 13.21], [1.78, 9.26, 13.94], [1.78, 11.31, 15.39], [1.78, 9.26, 16.12], [3.56, 10.28, 16.85], [1.78, 9.26, 18.3], [3.56, 10.28, 19.03], [1.78, 11.31, 19.76], [3.55, 10.25, 21.2], [1.78, 11.3, 21.87], [1.89, 9.22, 22.77], [1.79, 11.32, 24.04], [1.8, 9.29, 24.85], [3.54, 10.25, 25.52], [5.35, 11.31, 6.61], [5.34, 9.25, 7.41], [0.0, 10.28, 8.15], [5.34, 9.25, 9.55], [7.12, 10.28, 10.29], [5.34, 11.31, 11.02], [7.12, 10.28, 12.48], [5.34, 11.31, 13.21], [5.34, 9.26, 13.94], [5.34, 11.31, 15.39], [5.34, 9.26, 16.12], [7.12, 10.28, 16.85], [5.34, 9.26, 18.3], [0.0, 10.28, 19.03], [5.34, 11.31, 19.76], [0.04, 10.23, 21.24], [5.36, 11.33, 21.92], [5.31, 9.37, 22.71], [5.36, 11.44, 24.16], [5.39, 9.35, 24.85], [0.08, 10.27, 25.55], [3.02, 4.07, 37.89], [0.7, 6.12, 38.18], [5.34, 6.12, 38.19], [6.58, 4.06, 36.18], [4.23, 6.12, 36.12], [1.81, 6.13, 36.12], [3.02, 4.06, 34.12], [0.62, 6.12, 34.13], [5.41, 6.13, 34.13], [6.55, 4.06, 32.15], [4.24, 6.12, 32.11], [1.87, 6.17, 32.19], [2.91, 4.08, 30.37], [0.62, 6.09, 30.21], [5.35, 6.14, 30.0], [6.87, 4.03, 28.15], [4.09, 5.5, 28.07], [1.8, 6.2, 28.19], [3.02, 8.18, 37.89], [0.7, 10.23, 38.18], [5.34, 10.23, 38.19], [6.58, 8.18, 36.18], [4.23, 10.23, 36.12], [1.81, 10.24, 36.12], [3.02, 8.18, 34.12], [0.62, 10.23, 34.13], [5.41, 10.24, 34.13], [6.58, 8.16, 32.17], [4.2, 10.23, 32.17], [1.87, 10.24, 32.18], [3.04, 8.17, 30.16], [0.71, 10.19, 30.18], [5.46, 10.21, 30.23], [6.6, 8.18, 28.15], [4.33, 10.26, 28.2], [1.88, 10.23, 28.18], [3.02, 12.29, 37.89], [0.7, 2.01, 38.18], [5.34, 2.0, 38.19], [6.58, 12.29, 36.18], [4.23, 2.01, 36.12], [1.81, 2.01, 36.12], [3.02, 12.29, 34.12], [0.62, 2.0, 34.13], [5.41, 2.01, 34.13], [6.59, 12.3, 32.16], [4.24, 2.0, 32.1], [1.87, 1.99, 32.19], [3.05, 12.28, 30.16], [0.69, 2.01, 30.17], [5.38, 2.05, 30.01], [6.64, 12.27, 28.26], [4.18, 2.8, 28.05], [1.95, 1.98, 28.17]], "relaxed_positions_A": [[0.0, 2.06, 6.61], [7.12, 12.33, 7.41], [1.78, 1.03, 8.15], [0.0, 12.34, 9.55], [1.78, 1.03, 10.29], [7.12, 2.06, 11.02], [1.78, 1.03, 12.48], [0.0, 2.06, 13.21], [0.0, 0.0, 13.94], [0.0, 2.06, 15.39], [0.0, 0.0, 16.12], [1.78, 1.03, 16.85], [0.0, 0.0, 18.3], [1.78, 1.03, 19.03], [0.0, 2.06, 19.76], [1.79, 1.11, 21.24], [0.07, 2.05, 21.95], [0.02, 12.32, 22.55], [6.96, 2.11, 24.06], [0.05, 12.38, 24.73], [1.86, 1.09, 25.33], [3.56, 2.06, 6.61], [3.56, 12.33, 7.41], [5.34, 1.03, 8.15], [3.56, 12.34, 9.55], [5.34, 1.03, 10.29], [3.56, 2.06, 11.02], [5.34, 1.03, 12.48], [3.56, 2.06, 13.21], [3.56, 0.0, 13.94], [3.56, 2.06, 15.39], [3.56, 0.0, 16.12], [5.34, 1.03, 16.85], [3.56, 0.0, 18.3], [5.34, 1.03, 19.03], [3.56, 2.06, 19.76], [5.36, 1.16, 21.29], [3.62, 2.11, 22.04], [3.52, 12.29, 22.57], [4.13, 1.73, 24.14], [3.48, 12.24, 24.7], [6.1, 0.66, 26.22], [1.78, 5.14, 6.61], [1.78, 3.08, 7.41], [3.56, 4.11, 8.15], [1.78, 3.08, 9.55], [3.56, 4.11, 10.29], [1.78, 5.14, 11.02], [3.56, 4.11, 12.48], [1.78, 5.14, 13.21], [1.78, 3.09, 13.94], [1.78, 5.14, 15.39], [1.78, 3.09, 16.12], [3.56, 4.11, 16.85], [1.78, 3.09, 18.3], [3.56, 4.11, 19.03], [1.78, 5.14, 19.76], [3.5, 4.08, 21.15], [1.75, 5.1, 21.99], [1.9, 3.07, 22.91], [1.54, 5.19, 24.26], [1.54, 3.09, 25.07], [3.38, 3.96, 25.37], [0.0, 8.23, 6.61], [7.12, 6.16, 7.41], [1.78, 7.2, 8.15], [0.0, 6.17, 9.55], [1.78, 7.2, 10.29], [7.12, 8.23, 11.02], [1.78, 7.2, 12.48], [0.0, 8.23, 13.21], [0.0, 6.17, 13.94], [0.0, 8.23, 15.39], [0.0, 6.17, 16.12], [1.78, 7.2, 16.85], [0.0, 6.17, 18.3], [1.78, 7.2, 19.03], [0.0, 8.23, 19.76], [1.78, 7.19, 21.27], [0.03, 8.2, 21.91], [7.04, 6.13, 22.67], [7.06, 8.26, 23.96], [7.08, 6.44, 24.88], [1.83, 7.39, 25.46], [5.35, 5.14, 6.61], [5.34, 3.08, 7.41], [0.0, 4.11, 8.15], [5.34, 3.08, 9.55], [7.12, 4.11, 10.29], [5.34, 5.14, 11.02], [7.12, 4.11, 12.48], [5.34, 5.14, 13.21], [5.34, 3.09, 13.94], [5.34, 5.14, 15.39], [5.34, 3.09, 16.12], [7.12, 4.11, 16.85], [5.34, 3.09, 18.3], [0.0, 4.11, 19.03], [5.34, 5.14, 19.76], [0.02, 4.05, 21.24], [5.31, 5.19, 21.89], [5.22, 3.4, 22.8], [5.34, 5.38, 24.53], [5.27, 3.26, 24.9], [6.98, 3.91, 25.94], [3.56, 8.23, 6.61], [3.56, 6.16, 7.41], [5.34, 7.2, 8.15], [3.56, 6.17, 9.55], [5.34, 7.2, 10.29], [3.56, 8.23, 11.02], [5.34, 7.2, 12.48], [3.56, 8.23, 13.21], [3.56, 6.17, 13.94], [3.56, 8.23, 15.39], [3.56, 6.17, 16.12], [5.34, 7.2, 16.85], [3.56, 6.17, 18.3], [5.34, 7.2, 19.03], [3.56, 8.23, 19.76], [5.33, 7.25, 21.24], [3.61, 8.24, 22.05], [3.51, 5.99, 22.73], [4.02, 7.91, 24.15], [3.35, 6.06, 24.91], [6.04, 7.77, 26.1], [1.78, 11.31, 6.61], [1.78, 9.25, 7.41], [3.56, 10.28, 8.15], [1.78, 9.25, 9.55], [3.56, 10.28, 10.29], [1.78, 11.31, 11.02], [3.56, 10.28, 12.48], [1.78, 11.31, 13.21], [1.78, 9.26, 13.94], [1.78, 11.31, 15.39], [1.78, 9.26, 16.12], [3.56, 10.28, 16.85], [1.78, 9.26, 18.3], [3.56, 10.28, 19.03], [1.78, 11.31, 19.76], [3.54, 10.23, 21.18], [1.79, 11.27, 21.9], [1.9, 9.21, 22.81], [1.77, 11.33, 24.02], [1.7, 9.35, 24.94], [3.53, 10.21, 25.37], [5.35, 11.31, 6.61], [5.34, 9.25, 7.41], [0.0, 10.28, 8.15], [5.34, 9.25, 9.55], [7.12, 10.28, 10.29], [5.34, 11.31, 11.02], [7.12, 10.28, 12.48], [5.34, 11.31, 13.21], [5.34, 9.26, 13.94], [5.34, 11.31, 15.39], [5.34, 9.26, 16.12], [7.12, 10.28, 16.85], [5.34, 9.26, 18.3], [0.0, 10.28, 19.03], [5.34, 11.31, 19.76], [0.05, 10.22, 21.22], [5.34, 11.34, 21.95], [5.3, 9.4, 22.68], [5.35, 11.48, 24.09], [5.37, 9.35, 24.86], [0.02, 10.34, 25.49], [3.02, 4.12, 37.79], [0.7, 6.17, 38.09], [5.34, 6.17, 38.09], [6.58, 4.11, 36.09], [4.23, 6.17, 36.02], [1.81, 6.17, 36.02], [3.02, 4.11, 34.03], [0.62, 6.17, 34.04], [5.42, 6.18, 34.03], [6.57, 4.11, 32.12], [4.26, 6.18, 32.03], [1.92, 6.19, 32.1], [2.95, 4.13, 30.16], [0.55, 6.15, 30.19], [5.3, 6.17, 29.91], [6.64, 4.1, 28.18], [3.98, 6.0, 27.95], [1.64, 6.17, 28.13], [3.02, 8.23, 37.79], [0.7, 10.28, 38.09], [5.34, 10.28, 38.09], [6.58, 8.23, 36.09], [4.23, 10.28, 36.02], [1.81, 10.29, 36.02], [3.02, 8.23, 34.03], [0.62, 10.28, 34.04], [5.42, 10.29, 34.03], [6.59, 8.22, 32.11], [4.16, 10.28, 32.09], [1.83, 10.29, 32.06], [2.99, 8.21, 30.05], [0.66, 10.28, 30.03], [5.42, 10.27, 30.15], [6.52, 8.2, 28.19], [4.31, 10.28, 28.11], [1.87, 10.25, 28.05], [3.02, 12.34, 37.79], [0.7, 2.06, 38.09], [5.34, 2.05, 38.09], [6.58, 12.34, 36.09], [4.23, 2.06, 36.02], [1.81, 2.06, 36.02], [3.02, 12.34, 34.03], [0.62, 2.05, 34.04], [5.42, 2.06, 34.03], [6.58, 12.35, 32.08], [4.18, 2.06, 32.06], [1.84, 2.04, 32.08], [3.03, 12.35, 30.02], [0.62, 2.07, 30.08], [5.38, 2.07, 30.04], [6.51, 12.37, 28.2], [4.2, 2.32, 28.03], [1.84, 2.09, 28.08]], "largest_force_eV_per_A": 0.052}, "notes_on_the_results": {"known_limit": "The crystals have begun to react or mix, which the values include, where atoms have lost at least half of their shortest bonds to their own crystal and are bonded to the other: 1 O of HfO₂ (from Hf to Y). Against measurements of liquid metals on crystals with a gap, this method's works of separation did worse than predicting no change. They are those of ideal, clean faces, and can be many times the measured ones, above all on diamond, SiC and nitrides. Our DFT code often warns that a k-mesh, which is shifted off Γ, lacks the crystal's symmetry. For 107 bulk crystals with that warning, the HSE06 gaps were within 0.1 eV of VASP's. Its effect on the slabs is untested."}, "run_times": ["structure search with the learned potential PET-MAD and D3 (222 atoms): 450 s on 16 vCPUs (AMD EPYC).", "r²SCAN+rVV10 potentials and edges of a bulk crystal in our DFT code (3 atoms): 7 s on 16 vCPUs (Intel Xeon).", "HSE06 band edges of a bulk crystal in our DFT code (3 atoms): 8 s on 16 vCPUs (Intel Xeon).", "r²SCAN+rVV10 relaxation of a slab in our DFT code, 3 runs (54 to 222 atoms): 33 to 1,065 s each on 16 vCPUs (AMD EPYC, Intel Xeon).", "r²SCAN+rVV10 single point of a slab in our DFT code, 2 runs (168 to 222 atoms): 245 to 854 s each on 60 vCPUs (AMD EPYC).", "r²SCAN+rVV10 single point of a slab in our DFT code (54 atoms): 69 s on 16 vCPUs (AMD EPYC)."]}